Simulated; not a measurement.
{"series": "Adsorption of the hydrides of C, N, O and F on bare tetragonal SrTiO₃(001), TiO₂-ended", "what_changes": "the element", "about": "These values are gathered from the members' own records, and the series may have further members that aren't given here. A pair of members is compared in the methods that have both. The methods disagree on it if two put it in opposite orders, each by more than any stated margin, and it's otherwise too close to tell if one is within that margin. Signs are counted likewise. A percentage is null where the mean size is within the margin. Agreement between methods doesn't show that they're right.", "quantities": [{"quantity": "adsorption energy, in eV", "methods_and_checks": ["Plane-wave PAW DFT, with one adsorbate in a periodic slab's cell. A learned potential proposed the poses, r²SCAN+rVV10 relaxed the best, and the other functionals took its lowest structure, which they relaxed again on metals and left as it was elsewhere, so another form may be lower in them. Each value is for the lowest structure found in which the adsorbate stays whole, counted from the clean slab and the free adsorbate, and is negative for binding. A member that reacted in every start, or in effect in its lowest structure, is missing. Reactions weren't searched for and no barrier was calculated, so a member with no remark on a lower product may be only metastable too. Members can also differ in their cell, as each one's coverage shows, and unlike surfaces in their slab's thickness and in how fully they're ended."], "members": [{"member": "CH4", "note": "0.8 per nm²; C partly bonded to the surface's Ti at 2.84 Å", "r²SCAN+rVV10": -0.26, "rev-vdW-DF2": -0.19, "RPBE-D3": -0.2, "HSE06-D3": -0.29, "ωB97M-V": -0.26}, {"member": "NH3", "note": "0.8 per nm²; N bonded to the surface's Ti at 2.21 Å", "r²SCAN+rVV10": -1.23, "rev-vdW-DF2": -1.11, "RPBE-D3": -1.05, "HSE06-D3": -1.25, "ωB97M-V": -1.27}, {"member": "H2O", "note": "0.8 per nm²; O bonded to the surface's Ti at 2.17 Å, hydrogen-bonded", "r²SCAN+rVV10": -1.01, "rev-vdW-DF2": -0.86, "RPBE-D3": -0.75, "HSE06-D3": -1.0, "ωB97M-V": -1.02}], "agreement": {"margin": 0.05, "all methods": {"on_each_member's_sign": {"agree": 3, "disagree": 0}, "on_each_pair's_order": {"agree": 3, "disagree": 0}}, "rev-vdW-DF2 against r²SCAN+rVV10": {"on_each_member's_sign": {"agree": 3, "disagree": 0}, "on_each_pair's_order": {"agree": 3, "disagree": 0}, "mean_difference": 0.113, "mean_absolute_difference_as_percent_of_the_mean_size": 13.6, "mean_absolute_difference_in_changes_between_members_as_percent_of_their_mean_size": 8.2}, "RPBE-D3 against r²SCAN+rVV10": {"on_each_member's_sign": {"agree": 3, "disagree": 0}, "on_each_pair's_order": {"agree": 3, "disagree": 0}, "mean_difference": 0.167, "mean_absolute_difference_as_percent_of_the_mean_size": 20.0, "mean_absolute_difference_in_changes_between_members_as_percent_of_their_mean_size": 20.6}, "HSE06-D3 against r²SCAN+rVV10": {"on_each_member's_sign": {"agree": 3, "disagree": 0}, "on_each_pair's_order": {"agree": 3, "disagree": 0}, "mean_difference": -0.0133, "mean_absolute_difference_as_percent_of_the_mean_size": 2.4, "mean_absolute_difference_in_changes_between_members_as_percent_of_their_mean_size": 4.1}, "ωB97M-V against r²SCAN+rVV10": {"on_each_member's_sign": {"agree": 3, "disagree": 0}, "on_each_pair's_order": {"agree": 3, "disagree": 0}, "mean_difference": -0.0167, "mean_absolute_difference_as_percent_of_the_mean_size": 2.0, "mean_absolute_difference_in_changes_between_members_as_percent_of_their_mean_size": 4.1}}}]}